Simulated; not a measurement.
{"material": "Fm-3m ScSb(100) on P3₁21 Te(10-10)", "family": "metals on semiconductors and insulators", "design": {"substrate": "Te", "film": "ScSb", "fit": 1}, "method": "One abrupt interface between two stoichiometric slabs in vacuum, at 0 K, with the film strained to the substrate. Indices are on the axes of each space group's standard setting. Each crystal was relaxed beforehand in r²SCAN+rVV10 in VASP. The learned potential PET-MAD ranked its faces and endings, and with D3 chose the arrangement, and but for magnetic metals and some other magnets set the film's thinning and inner displacements and each slab's far face, which DFT holds as they are. r²SCAN+rVV10 in our DFT code (PAW, 480 eV, dipole correction) relaxed up to 6 Å on each side of the interface, and the same atoms of each slab alone, for up to three pairs of endings. The values are those of the pair with the highest work of separation less the cost of its two cuts, which is the potential's less what the bare slabs gain in DFT. Band edges are those of the unstrained bulk crystals in HSE06, plus any spin–orbit shift from r²SCAN in VASP, lined up by the atoms' potentials in each slab's middle, and followed to the interface along any field there.", "check_against_measurements": {"summary": "The barriers were compared with published measurements on 249 pairs, whatever face was measured and with a pair's two barriers related by its measured gap, and were 0.45 eV off for electrons and 0.53 for holes (root mean square), with the largest misses on wide gaps. Their differences between two substrates under one metal beat predicting none, though for electrons only narrowly without the gaps of over 5 eV, but those between two metals on one substrate didn't: they were 0.44 eV off against 0.38, though 70% of those measured at 0.2 eV or more had the right sign. The works were compared with those of 62 pairs, mostly from liquid drops on ceramics or glass and then raised by 28% (the median by which the solid metals' calculated surface energies exceed their liquids' measured surface tensions), and were 0.76 J/m² too high on average, most of all on nitrides, SiC and diamond, and their differences were worse than predicting none (1.04 against 0.54 J/m²). The dipole is unchecked. Where two metals' barriers were calculated to differ by 0.65 eV or more, the measured difference was typically a third of that, so a ranking of metals is the calculation's, and may not hold in real contacts. The 25 electron barriers that were calculated at 0.6 eV or less, with 1.5 eV or more for holes, were 0.5 eV too low on average. About a fifth of the library was added after this comparison: most of its magnets, ordered alloys and semimetals, every crystal of over 24 atoms, and those with Pr, Nd or a noble gas. Eleven electron barriers with those metals, seven of them Cr's, were then 0.77 eV off, or 0.43 without Cr on BN, which was 2.2 eV too low. Three more were stopped unfinished.", "properties": {"electron barrier": {"bar": "missed, with an error in a change of substrate of 0.63 eV, against a bar of 0.40 and 1.31 for predicting no change", "least_change_taken_as_resolved": "0.65 eV"}, "hole barrier": {"bar": "missed, with an error in a change of substrate of 0.80 eV, against a bar of 0.40 and 1.71 for predicting no change", "least_change_taken_as_resolved": "0.8 eV"}}, "failed": {"a barrier's change between two metals on one substrate": "an error of 0.44 eV, against a bar of 0.40 and 0.38 for predicting no change", "work of separation": "an error in a change of 1.04 J/m², against a bar of 0.45 and 0.54 for predicting no change"}}, "known_limit": "Against measurements of liquid metals on crystals with a gap, this method's works of separation did worse than predicting no change. They are those of ideal, clean faces, and can be many times the measured ones, above all on diamond, SiC and nitrides.", "warnings": ["Nothing tests how far the two crystals would react in time, or whether this interface could be grown. Other faces, endings or oxygen contents can give very different values."], "caution": "Some of these results are doubtful; see the notes after them.", "substrate": {"formula": "Te", "space_group": "P3_121", "lattice_lengths_A": [4.467, 4.467, 5.95], "face": "(10-10)", "cells_in_the_ending": 1, "outer_planes_before_relaxing": "Te, Te at 1.0 Å, Te at 2.1 Å", "hse06_gap_eV": 0.41, "r2scan_rvv10_gap_without_spin_orbit_coupling_eV": 0.34, "spin_orbit_coupling_included": true, "bare_ionisation_energy_eV": 4.7, "bare_electron_affinity_eV": 4.29}, "film": {"formula": "ScSb", "space_group": "Fm-3m", "lattice_lengths_A": [5.872, 5.872, 5.872], "face": "(100)", "cells_in_the_ending": 1, "outer_planes_before_relaxing": "ScSb, ScSb at 2.9 Å", "on_the_relaxed_bare_face": "each element's outermost atom lies at a depth of 0.0 Å for Sb and 0.3 Å for Sc", "note": "The lattice lengths are the unstrained crystal's, and the bare levels the strained film's.", "bare_work_function_eV": 4.27}, "fit": "6 cells of ScSb(100) on 4 of Te(10-10), with [001] along [0001], in 106.3 Å² and 120 atoms; the film is strained by +1.4% and +1.3% in the plane and −0.3% along its normal", "values": {"electron_barrier_eV": 0.45, "hole_barrier_eV": -0.04, "work_of_separation_J_per_m2": 0.53, "shortest_distance_across_A": 2.91, "interface_dipole_eV": -0.48}, "standard_errors": {"electron_barrier_eV": 0.2, "hole_barrier_eV": 0.2, "interface_dipole_eV": 0.2}, "definitions": {"electron_barrier_eV": "The substrate's conduction edge less the Fermi level.", "hole_barrier_eV": "The Fermi level less the substrate's valence edge.", "work_of_separation_J_per_m2": "The energy to part the interface into two relaxed slabs, with the film still strained.", "shortest_distance_across_A": "The shortest distance between an atom of the substrate and one of the film.", "interface_dipole_eV": "How far joining raises the film's levels against the substrate's, from where a common vacuum level puts them.", "standard_errors": "Rough allowances for tied endings, a field in a slab, charge in r²SCAN's bands or a semimetal's gap on the k-mesh. They aren't statistical, and leave out the method's own error."}, "search": ["the learned potential PET-MAD, with D3's dispersion, relaxed 32 placings, and has a work of separation of 0.61 J/m² for this one", "Te ends, before relaxing and in one cell of its face, in Te, Te at 1.0 Å, Te at 2.1 Å", "ScSb ends, before relaxing and in one cell of its face, in ScSb, ScSb at 2.9 Å"], "other_endings": [], "bonding": "shortest distance across 2.91 Å (Sc–Te, the film's atom first); contacts within 1.17 times their covalent radii and 0.7 Å of both atoms' shortest: Sc–Te 6.6 per nm² at 2.91–3.59 Å, Sb–Te 0.9 per nm² at 3.21 Å", "structure": {"cell_A": [[0.0, 5.95, 0.0], [-17.866, 0.0, 0.0], [0.0, 0.0, 48.0]], "symbols": "Te Te Te Te Te Te Te Te Te Te Te Te Te Te Te Te Te Te Te Te Te Te Te Te Te Te Te Te Te Te Te Te Te Te Te Te Te Te Te Te Te Te Te Te Te Te Te Te Te Te Te Te Te Te Te Te Te Te Te Te Te Te Te Te Te Te Te Te Te Te Te Te Sc Sb Sc Sb Sc Sb Sc Sb Sc Sb Sc Sb Sc Sb Sc Sb Sc Sb Sc Sb Sc Sb Sc Sb Sc Sb Sc Sb Sc Sb Sc Sb Sc Sb Sc Sb Sc Sb Sc Sb Sc Sb Sc Sb Sc Sb Sc Sb", "substrate_atoms": 72, "positions_from_the_learned_potential_A": [[-10.65, 5.84, 7.41], [-12.33, 1.9, 8.32], [-10.58, 3.88, 9.43], [-12.83, 5.94, 11.33], [-10.12, 1.98, 12.34], [-12.81, 3.97, 13.37], [-10.57, 0.0, 15.19], [-12.35, 1.98, 16.21], [-10.57, 3.97, 17.24], [-12.81, 0.0, 19.05], [-10.12, 1.98, 20.08], [-12.81, 3.97, 21.11], [-10.57, 0.0, 22.92], [-12.35, 1.98, 23.95], [-10.66, 3.99, 24.96], [-14.15, 1.02, 27.37], [-10.79, 3.05, 28.92], [-13.98, 4.74, 28.97], [-6.18, 5.84, 7.41], [-7.86, 1.9, 8.32], [-6.12, 3.88, 9.43], [-8.36, 5.94, 11.33], [-5.65, 1.98, 12.34], [-8.34, 3.97, 13.37], [-6.11, 0.0, 15.19], [-7.88, 1.98, 16.21], [-6.11, 3.97, 17.24], [-8.34, 0.0, 19.05], [-5.65, 1.98, 20.08], [-8.34, 3.97, 21.11], [-6.11, 0.0, 22.92], [-7.88, 1.98, 23.95], [-6.18, 3.98, 24.97], [-10.08, 0.85, 27.42], [-6.34, 0.95, 27.46], [-8.42, 4.91, 28.71], [-1.72, 5.84, 7.41], [-3.4, 1.9, 8.32], [-1.65, 3.88, 9.43], [-3.89, 5.94, 11.33], [-1.18, 1.98, 12.34], [-3.87, 3.97, 13.37], [-1.64, 0.0, 15.19], [-3.42, 1.98, 16.21], [-1.64, 3.97, 17.24], [-3.87, 0.0, 19.05], [-1.18, 1.98, 20.08], [-3.87, 3.97, 21.11], [-1.64, 0.0, 22.92], [-3.42, 1.98, 23.95], [-1.66, 3.96, 24.97], [-3.97, 5.56, 26.99], [-2.58, 1.98, 27.94], [-5.38, 3.09, 28.98], [-15.12, 5.84, 7.41], [-16.8, 1.9, 8.32], [-15.05, 3.88, 9.43], [-17.29, 5.94, 11.33], [-14.58, 1.98, 12.34], [-17.27, 3.97, 13.37], [-15.04, 0.0, 15.19], [-16.82, 1.98, 16.21], [-15.04, 3.97, 17.24], [-17.27, 0.0, 19.05], [-14.58, 1.98, 20.08], [-17.27, 3.97, 21.11], [-15.04, 0.0, 22.92], [-16.82, 1.98, 23.95], [-15.22, 4.04, 24.99], [-0.21, 0.45, 27.39], [-16.21, 2.59, 28.44], [-1.06, 4.28, 29.32], [-2.01, 2.51, 40.31], [-2.01, 5.48, 40.59], [-2.01, 5.48, 37.58], [-2.02, 2.5, 37.5], [-1.98, 2.57, 34.6], [-2.03, 5.53, 34.67], [-2.05, 5.47, 31.81], [-2.03, 2.47, 31.67], [-7.97, 2.51, 40.31], [-7.97, 5.48, 40.59], [-7.97, 5.48, 37.58], [-7.97, 2.5, 37.5], [-7.96, 2.5, 34.57], [-7.97, 5.47, 34.65], [-8.01, 5.46, 31.73], [-7.98, 2.46, 31.64], [-4.99, 5.48, 40.31], [-4.99, 2.51, 40.59], [-4.99, 2.5, 37.58], [-4.99, 5.48, 37.5], [-5.02, 5.45, 34.53], [-4.98, 2.48, 34.67], [-5.03, 2.45, 31.78], [-5.0, 5.46, 31.53], [-13.93, 2.51, 40.31], [-13.92, 5.48, 40.59], [-13.92, 5.48, 37.58], [-13.93, 2.5, 37.5], [-13.93, 2.53, 34.56], [-13.93, 5.5, 34.67], [-13.93, 5.49, 31.77], [-13.9, 2.5, 31.61], [-10.95, 5.48, 40.31], [-10.95, 2.51, 40.59], [-10.95, 2.5, 37.58], [-10.95, 5.48, 37.5], [-10.95, 5.46, 34.56], [-10.95, 2.49, 34.68], [-10.94, 2.45, 31.8], [-10.97, 5.45, 31.62], [-16.9, 5.48, 40.31], [-16.9, 2.51, 40.59], [-16.9, 2.5, 37.58], [-16.9, 5.48, 37.5], [-16.91, 5.48, 34.59], [-16.89, 2.51, 34.58], [-16.86, 2.64, 31.58], [-16.89, 5.64, 31.69]], "relaxed_positions_A": [[-10.65, 5.84, 7.41], [-12.33, 1.9, 8.32], [-10.58, 3.88, 9.43], [-12.83, 5.94, 11.33], [-10.12, 1.98, 12.34], [-12.81, 3.97, 13.37], [-10.57, 0.0, 15.19], [-12.35, 1.98, 16.21], [-10.57, 3.97, 17.24], [-12.81, 0.0, 19.05], [-10.12, 1.98, 20.08], [-12.81, 3.97, 21.11], [-10.57, 0.0, 22.92], [-12.35, 1.98, 23.95], [-10.66, 4.0, 24.95], [-14.2, 1.01, 27.35], [-10.75, 3.01, 28.91], [-14.0, 4.73, 28.96], [-6.18, 5.84, 7.41], [-7.86, 1.9, 8.32], [-6.12, 3.88, 9.43], [-8.36, 5.94, 11.33], [-5.65, 1.98, 12.34], [-8.34, 3.97, 13.37], [-6.11, 0.0, 15.19], [-7.88, 1.98, 16.21], [-6.11, 3.97, 17.24], [-8.34, 0.0, 19.05], [-5.65, 1.98, 20.08], [-8.34, 3.97, 21.11], [-6.11, 0.0, 22.92], [-7.88, 1.98, 23.95], [-6.16, 3.99, 24.96], [-10.08, 0.81, 27.4], [-6.38, 1.0, 27.47], [-8.41, 4.85, 28.67], [-1.72, 5.84, 7.41], [-3.4, 1.9, 8.32], [-1.65, 3.88, 9.43], [-3.89, 5.94, 11.33], [-1.18, 1.98, 12.34], [-3.87, 3.97, 13.37], [-1.64, 0.0, 15.19], [-3.42, 1.98, 16.21], [-1.64, 3.97, 17.24], [-3.87, 0.0, 19.05], [-1.18, 1.98, 20.08], [-3.87, 3.97, 21.11], [-1.64, 0.0, 22.92], [-3.42, 1.98, 23.95], [-1.67, 3.96, 24.95], [-3.98, 5.59, 27.1], [-2.58, 2.05, 27.85], [-5.38, 3.13, 28.99], [-15.12, 5.84, 7.41], [-16.8, 1.9, 8.32], [-15.05, 3.88, 9.43], [-17.29, 5.94, 11.33], [-14.58, 1.98, 12.34], [-17.27, 3.97, 13.37], [-15.04, 0.0, 15.19], [-16.82, 1.98, 16.21], [-15.04, 3.97, 17.24], [-17.27, 0.0, 19.05], [-14.58, 1.98, 20.08], [-17.27, 3.97, 21.11], [-15.04, 0.0, 22.92], [-16.82, 1.98, 23.95], [-15.2, 4.03, 24.98], [-0.24, 0.47, 27.36], [-16.2, 2.66, 28.46], [-1.06, 4.39, 29.29], [-2.01, 2.51, 40.33], [-2.01, 5.48, 40.61], [-2.01, 5.48, 37.59], [-2.01, 2.51, 37.51], [-1.99, 2.54, 34.61], [-2.02, 5.5, 34.69], [-2.05, 5.47, 31.83], [-2.01, 2.47, 31.68], [-7.97, 2.51, 40.33], [-7.97, 5.48, 40.61], [-7.97, 5.48, 37.59], [-7.97, 2.51, 37.51], [-7.97, 2.5, 34.59], [-7.98, 5.46, 34.65], [-8.02, 5.44, 31.71], [-7.97, 2.44, 31.66], [-4.99, 5.48, 40.33], [-4.99, 2.51, 40.61], [-4.99, 2.5, 37.59], [-4.99, 5.48, 37.51], [-5.01, 5.46, 34.57], [-4.98, 2.49, 34.68], [-5.02, 2.47, 31.8], [-5.0, 5.47, 31.6], [-13.92, 2.51, 40.33], [-13.92, 5.48, 40.61], [-13.92, 5.48, 37.59], [-13.92, 2.51, 37.51], [-13.92, 2.53, 34.58], [-13.94, 5.49, 34.67], [-13.92, 5.49, 31.77], [-13.89, 2.5, 31.65], [-10.95, 5.48, 40.33], [-10.94, 2.51, 40.61], [-10.94, 2.5, 37.59], [-10.95, 5.48, 37.51], [-10.95, 5.46, 34.58], [-10.94, 2.49, 34.69], [-10.93, 2.46, 31.79], [-10.97, 5.46, 31.65], [-16.9, 5.48, 40.33], [-16.9, 2.51, 40.61], [-16.9, 2.5, 37.59], [-16.9, 5.48, 37.51], [-16.91, 5.49, 34.6], [-16.89, 2.52, 34.62], [-16.86, 2.59, 31.63], [-16.88, 5.6, 31.7]], "largest_force_eV_per_A": 0.073}, "notes_on_the_results": {"warnings": ["The Fermi level has reached r²SCAN's own valence band, whose carriers hold it back, so the barriers are less sure. The edges are read just behind the relaxed atoms.", "A negative barrier's size isn't reliable, since the edges were corrected after the charge had settled, and the k-mesh misses the band's extremum. It means that there is little or no barrier, and that the other is about the gap.", "The joined cell has rearranged, moving an atom of Te in Te by 2.0 Å, and another search could end elsewhere."]}, "run_times": ["structure search with the learned potential PET-MAD and D3 (120 atoms): 116 s on 16 vCPUs (Intel Xeon).", "r²SCAN+rVV10 potentials and edges of a bulk crystal in our DFT code (3 atoms): 4 s on 16 vCPUs (AMD EPYC).", "HSE06 band edges of a bulk crystal in our DFT code (3 atoms): 7 s on 16 vCPUs (AMD EPYC).", "r²SCAN+rVV10 relaxation of a slab in our DFT code, 3 runs (48 to 120 atoms): 56 to 750 s each on 16 vCPUs (Intel Xeon).", "r²SCAN+rVV10 single point of a slab in our DFT code, 3 runs (48 to 120 atoms): 35 to 478 s each on 16 vCPUs (Intel Xeon)."]}